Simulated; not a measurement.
{"series": "Clusters of 6 Co atoms", "what_changes": "the substrate", "about": "These values are gathered from the members' own records, and the series may have further members that aren't given here. A pair of members is compared in the methods that have both. The methods disagree on it if two put it in opposite orders, each by more than any stated margin, and it's otherwise too close to tell if one is within that margin. Signs are counted likewise. A percentage is null where the mean size is within the margin. Agreement between methods doesn't show that they're right.", "quantities": [{"quantity": "heaped less flat, for the whole cluster (positive if flat is lower), in eV", "methods_and_checks": ["Slab DFT in our DFT code, on the lowest flat and heaped clusters that a search with learned potentials and DFT found. Each semilocal method relaxed those, and any hybrid's or VASP's values are single points. A positive binding is a gain. One that breaks or much stretches a bond of the slab counts as reacted, and is used only where no other was found, or where most clusters react. A cluster is heaped if an atom sits on top of others, or stands over 1.2 Å above one and clearly further from the slab, so an upright one counts. Any other is called flat, and can be tilted, puckered or even three-dimensional. Either may be a saddle. This method missed our own marks against measurements. In r²SCAN+rVV10, dimers' binding on metals had a median error of 47% (0.09 eV; always guessing the measured median gives 34%), too strong in 6 of 14, with the right sign in 10 of 11 changes over 0.1 eV. Lone atoms' binding, nearly all on metals, had a median error of 26% (0.53 eV; always guessing the measured median gives 15%), too strong in 21 of 26, with the right sign in 48 of 62 changes over 0.1 eV. Whether the flat cluster of six is the lower gave the observed wetting in 50 of 59 pairs, and wrongly said 'wets' in 9 and 'does not wet' in 0, while guessing that metals alone are wetted gets 50. No nitride, silica or passivated face was among these. The search can miss a form's lowest cluster, and the slab, its mesh or a sheet's cell can be too small. A search of twice the effort from another seed, on 25 random pairs whose surface mostly stays intact, ended over 0.1 eV lower for 8 of 129 structures and as much higher for 1 (by at most 1.2 eV, or 11% of that one's binding against free atoms). It found 6 forms that the first hadn't, and missed 3. With a denser mesh (and a metal one layer thicker) or a wider sheet, the binding per atom of 12 clusters of four against free atoms moved by at most 0.09 eV (2%). Heaped less flat moved by at most 0.11 eV (10% of its mean size), but for one case whose new search missed the lowest heap, by 2.0 eV."], "members": [{"member": "Ag(111)", "r²SCAN+rVV10": -0.09, "RPBE": -0.35}, {"member": "Al(111)", "note": "A reacted structure lies 3.1 eV lower in r²SCAN+rVV10. Its own record lists doubts.", "r²SCAN+rVV10": 0.48, "RPBE": 0.69}, {"member": "Co(0001)", "note": "Its own record lists doubts.", "RPBE": 0.93, "r²SCAN+rVV10": 1.08}, {"member": "Cu(100)", "r²SCAN+rVV10": 0.4, "RPBE": 0.19}, {"member": "Cu(111)", "r²SCAN+rVV10": 0.25, "RPBE": -0.02}, {"member": "Ir(111)", "note": "Its own record lists doubts.", "r²SCAN+rVV10": 0.85, "RPBE": 0.68}, {"member": "Mo(110)", "note": "Its own record lists doubts.", "r²SCAN+rVV10": 1.04, "RPBE": 0.71}, {"member": "Pt(111)", "note": "Its own record lists doubts.", "r²SCAN+rVV10": 0.76, "RPBE": 0.51}, {"member": "Rh(111)", "note": "Its own record lists doubts.", "PBEsol": 0.91, "r²SCAN+rVV10": 0.84, "RPBE": 0.72}, {"member": "Ru(0001)", "note": "Its own record lists doubts.", "r²SCAN+rVV10": 1.06, "RPBE": 0.99}, {"member": "Ta(110)", "r²SCAN+rVV10": 1.09, "RPBE": 1.07}, {"member": "Ti(0001)", "note": "Its own record lists doubts.", "PBEsol": 1.52, "r²SCAN+rVV10": 0.59, "RPBE": 1.2}, {"member": "TiN(111), with a full layer of O in the places of the next N", "note": "Its own record lists doubts.", "r²SCAN+rVV10": -0.51, "RPBE": -0.7}, {"member": "TiN(111), with a full layer of O in the places of the next N, and H on one O in three", "note": "Its flat form's atoms differ in height by 1.0 Å, so that form isn't a level layer. A reacted structure lies 2.2 eV lower in r²SCAN+rVV10. Its own record lists doubts.", "r²SCAN+rVV10": -1.3}, {"member": "bare AlN(10-10)", "note": "Its flat form's atoms differ in height by 1.0 Å, so that form isn't a level layer. In PBEsol and rev-vdW-DF2 its lone adatom is another, from a wider search. Its own record lists doubts.", "r²SCAN+rVV10": 0.36, "PBEsol": -0.01, "rev-vdW-DF2": -0.06, "HSE06+D3(BJ)": -0.05}, {"member": "bare CoSi₂(111), ending in a Si–Co–Si trilayer", "note": "Its flat form's atoms differ in height by 1.0 Å, so that form isn't a level layer. Its own record lists doubts.", "r²SCAN+rVV10": 1.88}, {"member": "bare GaN(10-10)", "note": "Its flat form's atoms differ in height by 1.0 Å, so that form isn't a level layer. In PBEsol and rev-vdW-DF2 its lone adatom is another, from a wider search. Its own record lists doubts.", "r²SCAN+rVV10": 0.1, "PBEsol": 0.04, "rev-vdW-DF2": -0.1, "HSE06+D3(BJ)": -0.22}, {"member": "bare IrO₂(110)", "note": "Its own record lists doubts.", "r²SCAN+rVV10": 0.38, "RPBE": -0.06}, {"member": "bare MgO(100)", "note": "Its flat form's atoms differ in height by 1.1 Å, so that form isn't a level layer.", "r²SCAN+rVV10": -1.25, "rev-vdW-DF2": -1.26, "HSE06+D3(BJ)": -1.04}, {"member": "bare NiAl(110)", "r²SCAN+rVV10": 0.22, "RPBE": -0.07}, {"member": "bare RuAl(110)", "note": "Its own record lists doubts.", "PBEsol": 0.59, "RPBE": 0.55}, {"member": "bare RuO₂(110)", "note": "In r²SCAN+rVV10 its lone adatom is another, from a wider search. Its own record lists doubts.", "PBEsol": -0.11, "r²SCAN+rVV10": 0.51, "RPBE": -0.08}, {"member": "bare TaC(100)", "note": "Its own record lists doubts.", "r²SCAN+rVV10": -0.03, "RPBE": -0.45}, {"member": "bare TiC(100)", "note": "Its own record lists doubts.", "r²SCAN+rVV10": 0.4, "RPBE": 0.09}, {"member": "bare TiN(100)", "note": "Its own record lists doubts.", "r²SCAN+rVV10": -0.81, "RPBE": -1.02}, {"member": "bare TiN(111), ending in Ti", "note": "Its own record lists doubts.", "PBEsol": 1.72, "RPBE": 1.53}, {"member": "bare WC(0001), ending in W", "note": "Its own record lists doubts.", "r²SCAN+rVV10": 1.18, "RPBE": 1.19}, {"member": "bare ZrN(100)", "note": "Its flat form's atoms differ in height by 1.1 Å, so that form isn't a level layer.", "r²SCAN+rVV10": -0.91, "RPBE": -0.76}, {"member": "bare cubic TaN(100), distorted", "note": "Its flat form's atoms differ in height by 1.0 Å, so that form isn't a level layer. Its own record lists doubts.", "PBEsol": 0.01, "r²SCAN+rVV10": -0.06, "RPBE": -0.14}, {"member": "bare hexagonal La₂O₃(0001)", "note": "Its own record lists doubts.", "r²SCAN+rVV10": -0.43, "PBEsol": -0.83, "rev-vdW-DF2": -0.72, "HSE06+D3(BJ)": 0.63}, {"member": "bare monoclinic HfO₂(-111)", "note": "Its flat form's atoms differ in height by 1.1 Å, so that form isn't a level layer. Its own record lists doubts.", "r²SCAN+rVV10": -0.01, "HSE06+D3(BJ)": 0.07}, {"member": "bare monoclinic WO₃(001)", "note": "Its flat form's atoms differ in height by 1.5 Å, so that form isn't a level layer. Its own record lists doubts.", "r²SCAN+rVV10": -0.11, "PBEsol": -0.7, "rev-vdW-DF2": -0.89, "HSE06+D3(BJ)": 0.31}, {"member": "bare monoclinic ZrO₂(-111)", "note": "Its flat form's atoms differ in height by 1.0 Å, so that form isn't a level layer. Its own record lists doubts.", "r²SCAN+rVV10": -0.25, "PBEsol": -0.52, "rev-vdW-DF2": -0.31, "HSE06+D3(BJ)": -0.38}, {"member": "bare rutile TiO₂(110)", "note": "Its own record lists doubts.", "r²SCAN+rVV10": 0.04, "PBEsol": -0.68, "rev-vdW-DF2": -0.71, "HSE06+D3(BJ)": 0.6}, {"member": "bare wurtzite ZnO(10-10)", "note": "Its flat form's atoms differ in height by 1.1 Å, so that form isn't a level layer. A reacted structure lies 0.3 eV lower in r²SCAN+rVV10. In PBEsol and rev-vdW-DF2 its lone adatom is another, from a wider search. Its own record lists doubts.", "r²SCAN+rVV10": 0.11, "PBEsol": -0.05, "rev-vdW-DF2": 0.03, "HSE06+D3(BJ)": 0.4}, {"member": "bare α-MoO₃(010)", "note": "Its flat form's atoms differ in height by 2.4 Å, so that form isn't a level layer. Its own record lists doubts.", "r²SCAN+rVV10": 0.22, "PBEsol": -0.17, "rev-vdW-DF2": -0.17, "HSE06+D3(BJ)": 0.32}, {"member": "bare β-Mo₂N(001)", "note": "Its flat form's atoms differ in height by 1.7 Å, so that form isn't a level layer. Its own record lists doubts.", "PBEsol": 0.61}, {"member": "bare β-Si₃N₄(0001)", "note": "Its heaped form reaches 1.3 Å deeper than the flat one, into the surface or a hollow of it, and so isn't a mound on top. Its own record lists doubts.", "r²SCAN+rVV10": 1.01, "PBEsol": 0.85, "rev-vdW-DF2": 0.99, "HSE06+D3(BJ)": 1.28}, {"member": "bare θ-TaN(0001), ending in Ta", "note": "Its own record lists doubts.", "PBEsol": 1.98, "r²SCAN+rVV10": 1.53, "RPBE": 1.61}, {"member": "graphene", "r²SCAN+rVV10": -2.47, "PBEsol": -2.36, "rev-vdW-DF2": -2.43}, {"member": "hydroxylated monoclinic HfO₂(-111), with 2.3 terminal OH and 2.3 bridging OH per nm²", "note": "A reacted structure lies 0.8 eV lower in r²SCAN+rVV10. Its own record lists doubts.", "r²SCAN+rVV10": -0.43, "PBEsol": -0.63, "rev-vdW-DF2": -0.69, "HSE06+D3(BJ)": -0.27}, {"member": "monolayer 1T-HfS₂", "note": "Its flat form's atoms differ in height by 1.9 Å, so that form isn't a level layer. A reacted structure lies 0.6 eV lower in r²SCAN+rVV10. Its own record lists doubts.", "r²SCAN+rVV10": -0.18, "PBEsol": 0.12, "rev-vdW-DF2": 0.09, "HSE06+D3(BJ)": -0.73}, {"member": "monolayer 1T-PtSe₂", "note": "Its flat form's atoms differ in height by 1.6 Å, so that form isn't a level layer. A reacted structure lies 6.5 eV lower in r²SCAN+rVV10. Its own record lists doubts.", "r²SCAN+rVV10": -0.14, "HSE06+D3(BJ)": 0.1}, {"member": "monolayer MoSe₂", "note": "Its flat form's atoms differ in height by 1.4 Å, so that form isn't a level layer. Its own record lists doubts.", "r²SCAN+rVV10": -0.75, "HSE06+D3(BJ)": -0.1}, {"member": "monolayer MoTe₂", "note": "Its flat form's atoms differ in height by 1.5 Å, so that form isn't a level layer. Its heaped form reaches 2.0 Å deeper than the flat one, into the surface or a hollow of it, and so isn't a mound on top. A reacted structure lies 6.3 eV lower in r²SCAN+rVV10. Its own record lists doubts.", "r²SCAN+rVV10": -0.77, "PBEsol": -1.01, "rev-vdW-DF2": -1.03, "HSE06+D3(BJ)": 0.12}, {"member": "monolayer WSe₂", "note": "A reacted structure lies 1.7 eV lower in r²SCAN+rVV10. Its own record lists doubts.", "r²SCAN+rVV10": -0.73, "PBEsol": -2.2, "rev-vdW-DF2": -1.72, "HSE06+D3(BJ)": 0.81}, {"member": "monolayer WS₂", "note": "A reacted structure lies 0.3 eV lower in r²SCAN+rVV10. Its own record lists doubts.", "r²SCAN+rVV10": -1.15, "rev-vdW-DF2": -1.9, "HSE06+D3(BJ)": -0.18}, {"member": "α-cristobalite SiO₂(101) with 4.9 F per nm²", "note": "Its own record lists doubts.", "r²SCAN+rVV10": -2.0, "HSE06+D3(BJ)": -1.49}, {"member": "α-cristobalite SiO₂(101) with 4.9 NH₂ per nm²", "note": "Its flat form's atoms differ in height by 1.0 Å, so that form isn't a level layer. Its own record lists doubts.", "r²SCAN+rVV10": -1.73, "PBEsol": -2.35, "HSE06+D3(BJ)": -1.15}, {"member": "β-Si₃N₄(10-10) with 4.5 NH₂ and 4.5 NH per nm²", "note": "Its flat form's atoms differ in height by 1.2 Å, so that form isn't a level layer. Its own record lists doubts.", "r²SCAN+rVV10": -1.26, "PBEsol": -1.79, "rev-vdW-DF2": -1.47, "HSE06+D3(BJ)": -1.0}]}, {"quantity": "binding per atom, against lone adatoms, in eV", "methods_and_checks": ["Slab DFT in our DFT code, on the lowest flat and heaped clusters that a search with learned potentials and DFT found. Each semilocal method relaxed those, and any hybrid's or VASP's values are single points. A positive binding is a gain. One that breaks or much stretches a bond of the slab counts as reacted, and is used only where no other was found, or where most clusters react. A cluster is heaped if an atom sits on top of others, or stands over 1.2 Å above one and clearly further from the slab, so an upright one counts. Any other is called flat, and can be tilted, puckered or even three-dimensional. Either may be a saddle. This method missed our own marks against measurements. In r²SCAN+rVV10, dimers' binding on metals had a median error of 47% (0.09 eV; always guessing the measured median gives 34%), too strong in 6 of 14, with the right sign in 10 of 11 changes over 0.1 eV. Lone atoms' binding, nearly all on metals, had a median error of 26% (0.53 eV; always guessing the measured median gives 15%), too strong in 21 of 26, with the right sign in 48 of 62 changes over 0.1 eV. Whether the flat cluster of six is the lower gave the observed wetting in 50 of 59 pairs, and wrongly said 'wets' in 9 and 'does not wet' in 0, while guessing that metals alone are wetted gets 50. No nitride, silica or passivated face was among these. The search can miss a form's lowest cluster, and the slab, its mesh or a sheet's cell can be too small. A search of twice the effort from another seed, on 25 random pairs whose surface mostly stays intact, ended over 0.1 eV lower for 8 of 129 structures and as much higher for 1 (by at most 1.2 eV, or 11% of that one's binding against free atoms). It found 6 forms that the first hadn't, and missed 3. With a denser mesh (and a metal one layer thicker) or a wider sheet, the binding per atom of 12 clusters of four against free atoms moved by at most 0.09 eV (2%). Heaped less flat moved by at most 0.11 eV (10% of its mean size), but for one case whose new search missed the lowest heap, by 2.0 eV."], "members": [{"member": "Ag(111)", "r²SCAN+rVV10": 0.77, "RPBE": 1.02}, {"member": "Al(111)", "note": "A reacted structure lies 3.1 eV lower in r²SCAN+rVV10. Its own record lists doubts.", "r²SCAN+rVV10": 0.79, "RPBE": 0.57}, {"member": "Co(0001)", "note": "Its own record lists doubts.", "RPBE": 0.43, "r²SCAN+rVV10": 0.36}, {"member": "Cu(100)", "r²SCAN+rVV10": 0.52, "RPBE": 0.75}, {"member": "Cu(111)", "r²SCAN+rVV10": 0.61, "RPBE": 0.78}, {"member": "Ir(111)", "note": "Its own record lists doubts.", "r²SCAN+rVV10": 0.37, "RPBE": 0.43}, {"member": "Mo(110)", "note": "Its own record lists doubts.", "r²SCAN+rVV10": 0.36, "RPBE": 0.17}, {"member": "Pt(111)", "note": "Its own record lists doubts.", "r²SCAN+rVV10": 0.27, "RPBE": 0.36}, {"member": "Rh(111)", "note": "Its own record lists doubts.", "PBEsol": 0.67, "r²SCAN+rVV10": 0.52, "RPBE": 0.57}, {"member": "Ru(0001)", "note": "Its own record lists doubts.", "r²SCAN+rVV10": 0.44, "RPBE": 0.39}, {"member": "Si(111), with one CH₃ on each top Si atom", "note": "Its flat form's atoms differ in height by 2.2 Å, so that form isn't a level layer. The cluster that the energies use lies wholly beneath the slab's top layer, so they say nothing of how the metal binds to this surface or wets it. A cluster on top may be only metastable, and bindings can't be compared between metals here. In HSE06+D3(BJ) a structure is from another search. Its own record lists doubts.", "r²SCAN+rVV10": 0.89, "PBEsol": 1.05, "rev-vdW-DF2": 1.09, "HSE06+D3(BJ)": 0.42}, {"member": "Ta(110)", "r²SCAN+rVV10": 0.08, "RPBE": -0.04}, {"member": "Ti(0001)", "note": "Its own record lists doubts.", "PBEsol": 0.07, "r²SCAN+rVV10": 0.37, "RPBE": 0.08}, {"member": "TiN(111), with a full layer of F in the places of the next N", "note": "A reacted structure lies 1.0 eV lower in r²SCAN+rVV10. Its own record lists doubts.", "r²SCAN+rVV10": 1.62, "RPBE": 1.65}, {"member": "TiN(111), with a full layer of NH in the places of the next N", "note": "A reacted structure lies 3.6 eV lower in r²SCAN+rVV10. Its own record lists doubts.", "r²SCAN+rVV10": -0.04, "RPBE": 0.17}, {"member": "TiN(111), with a full layer of O in the places of the next N", "note": "Its own record lists doubts.", "r²SCAN+rVV10": 0.29, "RPBE": 0.47}, {"member": "TiN(111), with a full layer of O in the places of the next N, and H on one O in three", "note": "Its flat form's atoms differ in height by 1.0 Å, so that form isn't a level layer. A reacted structure lies 2.2 eV lower in r²SCAN+rVV10. Its own record lists doubts.", "r²SCAN+rVV10": 1.17, "RPBE": 1.49}, {"member": "bare AlN(10-10)", "note": "Its flat form's atoms differ in height by 1.0 Å, so that form isn't a level layer. In PBEsol and rev-vdW-DF2 its lone adatom is another, from a wider search. Its own record lists doubts.", "r²SCAN+rVV10": 0.86, "PBEsol": 1.0, "rev-vdW-DF2": 1.0, "HSE06+D3(BJ)": 0.47}, {"member": "bare CoSi₂(111), ending in a Si–Co–Si trilayer", "note": "Its flat form's atoms differ in height by 1.0 Å, so that form isn't a level layer. Its own record lists doubts.", "r²SCAN+rVV10": -0.72}, {"member": "bare GaN(10-10)", "note": "Its flat form's atoms differ in height by 1.0 Å, so that form isn't a level layer. In PBEsol and rev-vdW-DF2 its lone adatom is another, from a wider search. Its own record lists doubts.", "r²SCAN+rVV10": 0.76, "PBEsol": 1.08, "rev-vdW-DF2": 1.03, "HSE06+D3(BJ)": 0.43}, {"member": "bare IrO₂(110)", "note": "Its own record lists doubts.", "r²SCAN+rVV10": 0.41, "RPBE": 0.46}, {"member": "bare MgO(100)", "note": "Its flat form's atoms differ in height by 1.1 Å, so that form isn't a level layer.", "r²SCAN+rVV10": 1.32, "PBEsol": 2.15, "rev-vdW-DF2": 1.87, "HSE06+D3(BJ)": 0.9}, {"member": "bare NiAl(110)", "r²SCAN+rVV10": 0.29, "RPBE": 0.47}, {"member": "bare RuAl(110)", "note": "Its own record lists doubts.", "PBEsol": 0.36, "r²SCAN+rVV10": 0.37, "RPBE": 0.34}, {"member": "bare RuO₂(110)", "note": "In r²SCAN+rVV10 its lone adatom is another, from a wider search. Its own record lists doubts.", "PBEsol": 0.7, "r²SCAN+rVV10": 0.43, "RPBE": 0.39}, {"member": "bare Si(100), with buckled dimers (p(2×2))", "note": "Its flat form's atoms differ in height by 1.8 Å, so that form isn't a level layer. Its heaped form reaches 1.0 Å deeper than the flat one, into the surface or a hollow of it, and so isn't a mound on top. The cluster that the energies use lies wholly beneath the slab's top layer, so they say nothing of how the metal binds to this surface or wets it. Its own record lists doubts.", "r²SCAN+rVV10": -0.62, "rev-vdW-DF2": -0.41, "HSE06+D3(BJ)": -0.55}, {"member": "bare TaC(100)", "note": "Its own record lists doubts.", "r²SCAN+rVV10": 0.99, "RPBE": 0.89}, {"member": "bare TiC(100)", "note": "Its own record lists doubts.", "r²SCAN+rVV10": 0.97, "RPBE": 0.86}, {"member": "bare TiN(100)", "note": "Its own record lists doubts.", "r²SCAN+rVV10": 1.23, "RPBE": 1.24}, {"member": "bare TiN(111), ending in Ti", "note": "Its own record lists doubts.", "PBEsol": 0.33, "r²SCAN+rVV10": 0.41, "RPBE": 0.26}, {"member": "bare WC(0001), ending in W", "note": "Its own record lists doubts.", "r²SCAN+rVV10": 0.21, "RPBE": 0.21}, {"member": "bare ZrN(100)", "note": "Its flat form's atoms differ in height by 1.1 Å, so that form isn't a level layer.", "r²SCAN+rVV10": 0.87, "RPBE": 0.85}, {"member": "bare cubic TaN(100), distorted", "note": "Its flat form's atoms differ in height by 1.0 Å, so that form isn't a level layer. Its own record lists doubts.", "PBEsol": 0.75, "r²SCAN+rVV10": 0.85, "RPBE": 0.79}, {"member": "bare hexagonal La₂O₃(0001)", "note": "Its own record lists doubts.", "r²SCAN+rVV10": 1.41, "PBEsol": 2.28, "rev-vdW-DF2": 1.96, "HSE06+D3(BJ)": 1.01}, {"member": "bare monoclinic HfO₂(-111)", "note": "Its flat form's atoms differ in height by 1.1 Å, so that form isn't a level layer. Its own record lists doubts.", "r²SCAN+rVV10": 1.21, "PBEsol": 1.86, "rev-vdW-DF2": 1.67, "HSE06+D3(BJ)": 0.96}, {"member": "bare monoclinic WO₃(001)", "note": "In r²SCAN+rVV10 the lone adatom has sunk into the surface, while 2 of the 6 atoms of the cluster that the energies use lie over 1.5 Å higher. So its bindings against lone adatoms include the cost of bringing those up, and don't say how atoms bind when they meet on top of the surface. Its flat form's atoms differ in height by 1.5 Å, so that form isn't a level layer. Its own record lists doubts.", "r²SCAN+rVV10": -0.65, "PBEsol": -0.08, "rev-vdW-DF2": 0.05, "HSE06+D3(BJ)": -0.97}, {"member": "bare monoclinic ZrO₂(-111)", "note": "Its flat form's atoms differ in height by 1.0 Å, so that form isn't a level layer. Its own record lists doubts.", "r²SCAN+rVV10": 1.24, "PBEsol": 1.87, "rev-vdW-DF2": 1.66, "HSE06+D3(BJ)": 0.97}, {"member": "bare rutile TiO₂(110)", "note": "In r²SCAN+rVV10 the lone adatom has sunk into the surface, while 6 of the 6 atoms of the cluster that the energies use lie over 1.5 Å higher. So its bindings against lone adatoms include the cost of bringing those up, and don't say how atoms bind when they meet on top of the surface. Its own record lists doubts.", "r²SCAN+rVV10": -0.02, "PBEsol": 0.01, "rev-vdW-DF2": 0.26, "HSE06+D3(BJ)": 0.37}, {"member": "bare wurtzite ZnO(10-10)", "note": "Its flat form's atoms differ in height by 1.1 Å, so that form isn't a level layer. A reacted structure lies 0.3 eV lower in r²SCAN+rVV10. In PBEsol and rev-vdW-DF2 its lone adatom is another, from a wider search. Its own record lists doubts.", "r²SCAN+rVV10": 0.88, "PBEsol": 1.0, "rev-vdW-DF2": 0.97, "HSE06+D3(BJ)": 0.51}, {"member": "bare α-MoO₃(010)", "note": "In r²SCAN+rVV10 the lone adatom has sunk into the surface, while 5 of the 6 atoms of the cluster that the energies use lie over 1.5 Å higher. So its bindings against lone adatoms include the cost of bringing those up, and don't say how atoms bind when they meet on top of the surface. Its flat form's atoms differ in height by 2.4 Å, so that form isn't a level layer. Its own record lists doubts.", "r²SCAN+rVV10": -0.69, "PBEsol": -0.58, "rev-vdW-DF2": -0.56, "HSE06+D3(BJ)": -0.72}, {"member": "bare β-Mo₂N(001)", "note": "Its flat form's atoms differ in height by 1.7 Å, so that form isn't a level layer. Its own record lists doubts.", "PBEsol": 0.25, "r²SCAN+rVV10": 0.29, "RPBE": 0.33}, {"member": "bare β-Si₃N₄(0001)", "note": "Its heaped form reaches 1.3 Å deeper than the flat one, into the surface or a hollow of it, and so isn't a mound on top. Its own record lists doubts.", "r²SCAN+rVV10": -0.14, "PBEsol": -0.04, "rev-vdW-DF2": 0.01, "HSE06+D3(BJ)": -0.18}, {"member": "bare θ-TaN(0001), ending in Ta", "note": "Its own record lists doubts.", "PBEsol": 0.1, "r²SCAN+rVV10": 0.09, "RPBE": 0.01}, {"member": "graphene", "r²SCAN+rVV10": 1.8, "PBEsol": 1.71, "rev-vdW-DF2": 1.81}, {"member": "hydroxylated monoclinic HfO₂(-111), with 2.3 terminal OH and 2.3 bridging OH per nm²", "note": "A reacted structure lies 0.8 eV lower in r²SCAN+rVV10. Its own record lists doubts.", "r²SCAN+rVV10": 0.99, "PBEsol": 0.93, "rev-vdW-DF2": 0.9, "HSE06+D3(BJ)": 0.94}, {"member": "monolayer 1T-HfS₂", "note": "Its flat form's atoms differ in height by 1.9 Å, so that form isn't a level layer. A reacted structure lies 0.6 eV lower in r²SCAN+rVV10. Its own record lists doubts.", "r²SCAN+rVV10": -0.19, "PBEsol": -0.25, "rev-vdW-DF2": -0.16, "HSE06+D3(BJ)": -0.15}, {"member": "monolayer 1T-PtSe₂", "note": "Its flat form's atoms differ in height by 1.6 Å, so that form isn't a level layer. A reacted structure lies 6.5 eV lower in r²SCAN+rVV10. Its own record lists doubts.", "r²SCAN+rVV10": 0.5, "HSE06+D3(BJ)": 0.29}, {"member": "monolayer MoSe₂", "note": "Its flat form's atoms differ in height by 1.4 Å, so that form isn't a level layer. Its own record lists doubts.", "r²SCAN+rVV10": 0.86, "PBEsol": 0.8, "rev-vdW-DF2": 0.84, "HSE06+D3(BJ)": 0.85}, {"member": "monolayer MoTe₂", "note": "In r²SCAN+rVV10 the lone adatom has sunk into the surface, while 5 of the 6 atoms of the cluster that the energies use lie over 1.5 Å higher. So its bindings against lone adatoms include the cost of bringing those up, and don't say how atoms bind when they meet on top of the surface. Its flat form's atoms differ in height by 1.5 Å, so that form isn't a level layer. Its heaped form reaches 2.0 Å deeper than the flat one, into the surface or a hollow of it, and so isn't a mound on top. A reacted structure lies 6.3 eV lower in r²SCAN+rVV10. Its own record lists doubts.", "r²SCAN+rVV10": -0.5, "PBEsol": -0.63, "rev-vdW-DF2": -0.57, "HSE06+D3(BJ)": -0.42}, {"member": "monolayer WSe₂", "note": "A reacted structure lies 1.7 eV lower in r²SCAN+rVV10. Its own record lists doubts.", "r²SCAN+rVV10": 1.05, "PBEsol": 0.97, "rev-vdW-DF2": 1.04, "HSE06+D3(BJ)": 1.16}, {"member": "monolayer WS₂", "note": "A reacted structure lies 0.3 eV lower in r²SCAN+rVV10. Its own record lists doubts.", "r²SCAN+rVV10": 0.78, "PBEsol": 0.71, "rev-vdW-DF2": 0.78, "HSE06+D3(BJ)": 0.89}, {"member": "monolayer h-BN", "note": "Its own record lists doubts.", "r²SCAN+rVV10": 1.85, "HSE06+D3(BJ)": 1.49}, {"member": "α-cristobalite SiO₂(101) with 2.4 OSiMe₃ and 2.4 OH per nm²", "note": "In r²SCAN+rVV10 the lone adatom has sunk into the surface, while 3 of the 6 atoms of the cluster that the energies use lie over 1.5 Å higher. So its bindings against lone adatoms include the cost of bringing those up, and don't say how atoms bind when they meet on top of the surface. Its flat form's atoms differ in height by 1.1 Å, so that form isn't a level layer. A reacted structure lies 2.0 eV lower in r²SCAN+rVV10. Its own record lists doubts.", "r²SCAN+rVV10": 1.82, "PBEsol": 2.72, "rev-vdW-DF2": 2.35, "HSE06+D3(BJ)": 1.14}, {"member": "α-cristobalite SiO₂(101) with 4.9 Cl per nm²", "note": "In r²SCAN+rVV10 the lone adatom has sunk into the surface, while 6 of the 6 atoms of the cluster that the energies use lie over 1.5 Å higher. So its bindings against lone adatoms include the cost of bringing those up, and don't say how atoms bind when they meet on top of the surface. A reacted structure lies 3.3 eV lower in r²SCAN+rVV10. Its own record lists doubts.", "r²SCAN+rVV10": 1.79, "rev-vdW-DF2": 1.87, "HSE06+D3(BJ)": 1.64}, {"member": "α-cristobalite SiO₂(101) with 4.9 F per nm²", "note": "Its own record lists doubts.", "r²SCAN+rVV10": 2.29, "PBEsol": 3.22, "rev-vdW-DF2": 2.73, "HSE06+D3(BJ)": 1.64}, {"member": "α-cristobalite SiO₂(101) with 4.9 NH₂ per nm²", "note": "Its flat form's atoms differ in height by 1.0 Å, so that form isn't a level layer. Its own record lists doubts.", "r²SCAN+rVV10": 1.24, "PBEsol": 1.26, "rev-vdW-DF2": 1.25, "HSE06+D3(BJ)": 0.96}, {"member": "α-cristobalite SiO₂(101) with 4.9 Si–CH₃ per nm²", "note": "A reacted structure lies 0.8 eV lower in r²SCAN+rVV10. Its own record lists doubts.", "r²SCAN+rVV10": 2.0, "PBEsol": 2.92, "rev-vdW-DF2": 2.54, "HSE06+D3(BJ)": 1.4}, {"member": "α-cristobalite SiO₂(101) with 4.9 Si–H per nm²", "note": "A reacted structure lies 1.1 eV lower in r²SCAN+rVV10. Its own record lists doubts.", "r²SCAN+rVV10": 2.22, "HSE06+D3(BJ)": 1.7}, {"member": "α-cristobalite SiO₂(101) with 4.9 single silanols per nm²", "note": "Its flat form's atoms differ in height by 1.1 Å, so that form isn't a level layer. A reacted structure lies 0.5 eV lower in r²SCAN+rVV10. Its own record lists doubts.", "r²SCAN+rVV10": 1.82, "PBEsol": 2.68, "rev-vdW-DF2": 2.35, "HSE06+D3(BJ)": 1.15}, {"member": "β-Si₃N₄(10-10) with 4.5 NH₂ and 4.5 NH per nm²", "note": "Its flat form's atoms differ in height by 1.2 Å, so that form isn't a level layer. Its own record lists doubts.", "r²SCAN+rVV10": 1.53, "PBEsol": 2.46, "rev-vdW-DF2": 2.08, "HSE06+D3(BJ)": 0.99}, {"member": "θ-TaN(0001), with a full layer of NH in the places of the next N", "note": "A reacted structure lies 1.6 eV lower in PBEsol. Its own record lists doubts.", "PBEsol": 0.21, "r²SCAN+rVV10": -0.08, "RPBE": 0.43}]}, {"quantity": "energy per atom over the bulk metal, in eV", "methods_and_checks": ["Slab DFT in our DFT code, on the lowest flat and heaped clusters that a search with learned potentials and DFT found. Each semilocal method relaxed those, and any hybrid's or VASP's values are single points. A positive binding is a gain. One that breaks or much stretches a bond of the slab counts as reacted, and is used only where no other was found, or where most clusters react. A cluster is heaped if an atom sits on top of others, or stands over 1.2 Å above one and clearly further from the slab, so an upright one counts. Any other is called flat, and can be tilted, puckered or even three-dimensional. Either may be a saddle. This method missed our own marks against measurements. In r²SCAN+rVV10, dimers' binding on metals had a median error of 47% (0.09 eV; always guessing the measured median gives 34%), too strong in 6 of 14, with the right sign in 10 of 11 changes over 0.1 eV. Lone atoms' binding, nearly all on metals, had a median error of 26% (0.53 eV; always guessing the measured median gives 15%), too strong in 21 of 26, with the right sign in 48 of 62 changes over 0.1 eV. Whether the flat cluster of six is the lower gave the observed wetting in 50 of 59 pairs, and wrongly said 'wets' in 9 and 'does not wet' in 0, while guessing that metals alone are wetted gets 50. No nitride, silica or passivated face was among these. The search can miss a form's lowest cluster, and the slab, its mesh or a sheet's cell can be too small. A search of twice the effort from another seed, on 25 random pairs whose surface mostly stays intact, ended over 0.1 eV lower for 8 of 129 structures and as much higher for 1 (by at most 1.2 eV, or 11% of that one's binding against free atoms). It found 6 forms that the first hadn't, and missed 3. With a denser mesh (and a metal one layer thicker) or a wider sheet, the binding per atom of 12 clusters of four against free atoms moved by at most 0.09 eV (2%). Heaped less flat moved by at most 0.11 eV (10% of its mean size), but for one case whose new search missed the lowest heap, by 2.0 eV."], "members": [{"member": "Ag(111)", "r²SCAN+rVV10": 1.52, "RPBE": 1.45}, {"member": "Al(111)", "note": "A reacted structure lies 3.1 eV lower in r²SCAN+rVV10. Its own record lists doubts.", "r²SCAN+rVV10": 0.94, "RPBE": 0.65}, {"member": "Co(0001)", "note": "Its own record lists doubts.", "RPBE": 0.56, "r²SCAN+rVV10": 0.58}, {"member": "Cu(100)", "r²SCAN+rVV10": 0.96, "RPBE": 0.99}, {"member": "Cu(111)", "r²SCAN+rVV10": 1.15, "RPBE": 1.17}, {"member": "Ir(111)", "note": "Its own record lists doubts.", "r²SCAN+rVV10": 0.45, "RPBE": 0.5}, {"member": "Mo(110)", "note": "Its own record lists doubts.", "r²SCAN+rVV10": 0.31, "RPBE": 0.23}, {"member": "Pt(111)", "note": "Its own record lists doubts.", "r²SCAN+rVV10": 0.47, "RPBE": 0.57}, {"member": "Rh(111)", "note": "Its own record lists doubts.", "PBEsol": 0.74, "r²SCAN+rVV10": 0.55, "RPBE": 0.59}, {"member": "Ru(0001)", "note": "Its own record lists doubts.", "r²SCAN+rVV10": 0.43, "RPBE": 0.42}, {"member": "Si(111), with one CH₃ on each top Si atom", "note": "Its flat form's atoms differ in height by 2.2 Å, so that form isn't a level layer. The cluster that the energies use lies wholly beneath the slab's top layer, so they say nothing of how the metal binds to this surface or wets it. A cluster on top may be only metastable, and bindings can't be compared between metals here. In HSE06+D3(BJ) a structure is from another search. Its own record lists doubts.", "r²SCAN+rVV10": 0.73, "PBEsol": 0.13, "rev-vdW-DF2": 0.46}, {"member": "Ta(110)", "r²SCAN+rVV10": 0.16, "RPBE": 0.02}, {"member": "Ti(0001)", "note": "Its own record lists doubts.", "PBEsol": -0.02, "r²SCAN+rVV10": 0.37, "RPBE": -0.05}, {"member": "TiN(111), with a full layer of F in the places of the next N", "note": "A reacted structure lies 1.0 eV lower in r²SCAN+rVV10. Its own record lists doubts.", "r²SCAN+rVV10": 2.33, "RPBE": 1.95}, {"member": "TiN(111), with a full layer of NH in the places of the next N", "note": "A reacted structure lies 3.6 eV lower in r²SCAN+rVV10. Its own record lists doubts.", "r²SCAN+rVV10": 1.9, "RPBE": 1.8}, {"member": "TiN(111), with a full layer of O in the places of the next N", "note": "Its own record lists doubts.", "r²SCAN+rVV10": 1.74, "RPBE": 1.81}, {"member": "TiN(111), with a full layer of O in the places of the next N, and H on one O in three", "note": "Its flat form's atoms differ in height by 1.0 Å, so that form isn't a level layer. A reacted structure lies 2.2 eV lower in r²SCAN+rVV10. Its own record lists doubts.", "r²SCAN+rVV10": 1.95, "RPBE": 1.8}, {"member": "bare AlN(10-10)", "note": "Its flat form's atoms differ in height by 1.0 Å, so that form isn't a level layer. In PBEsol and rev-vdW-DF2 its lone adatom is another, from a wider search. Its own record lists doubts.", "r²SCAN+rVV10": 1.31, "PBEsol": 1.51, "rev-vdW-DF2": 1.36}, {"member": "bare CoSi₂(111), ending in a Si–Co–Si trilayer", "note": "Its flat form's atoms differ in height by 1.0 Å, so that form isn't a level layer. Its own record lists doubts.", "r²SCAN+rVV10": 0.09}, {"member": "bare GaN(10-10)", "note": "Its flat form's atoms differ in height by 1.0 Å, so that form isn't a level layer. In PBEsol and rev-vdW-DF2 its lone adatom is another, from a wider search. Its own record lists doubts.", "r²SCAN+rVV10": 1.33, "PBEsol": 1.56, "rev-vdW-DF2": 1.38}, {"member": "bare IrO₂(110)", "note": "Its own record lists doubts.", "r²SCAN+rVV10": 0.45, "RPBE": 0.78}, {"member": "bare MgO(100)", "note": "Its flat form's atoms differ in height by 1.1 Å, so that form isn't a level layer.", "r²SCAN+rVV10": 1.97, "PBEsol": 2.12, "rev-vdW-DF2": 1.98}, {"member": "bare NiAl(110)", "r²SCAN+rVV10": 0.95, "RPBE": 0.93}, {"member": "bare RuAl(110)", "note": "Its own record lists doubts.", "PBEsol": 0.74, "r²SCAN+rVV10": 0.52, "RPBE": 0.56}, {"member": "bare RuO₂(110)", "note": "In r²SCAN+rVV10 its lone adatom is another, from a wider search. Its own record lists doubts.", "PBEsol": 1.09, "r²SCAN+rVV10": 0.75, "RPBE": 1.0}, {"member": "bare Si(100), with buckled dimers (p(2×2))", "note": "Its flat form's atoms differ in height by 1.8 Å, so that form isn't a level layer. Its heaped form reaches 1.0 Å deeper than the flat one, into the surface or a hollow of it, and so isn't a mound on top. The cluster that the energies use lies wholly beneath the slab's top layer, so they say nothing of how the metal binds to this surface or wets it. Its own record lists doubts.", "r²SCAN+rVV10": 0.22, "rev-vdW-DF2": 0.04}, {"member": "bare TaC(100)", "note": "Its own record lists doubts.", "r²SCAN+rVV10": 0.92, "RPBE": 0.8}, {"member": "bare TiC(100)", "note": "Its own record lists doubts.", "r²SCAN+rVV10": 0.96, "RPBE": 0.92}, {"member": "bare TiN(100)", "note": "Its own record lists doubts.", "r²SCAN+rVV10": 1.34, "RPBE": 1.26}, {"member": "bare TiN(111), ending in Ti", "note": "Its own record lists doubts.", "PBEsol": 0.3, "r²SCAN+rVV10": 0.31, "RPBE": 0.13}, {"member": "bare WC(0001), ending in W", "note": "Its own record lists doubts.", "r²SCAN+rVV10": 0.25, "RPBE": 0.17}, {"member": "bare ZrN(100)", "note": "Its flat form's atoms differ in height by 1.1 Å, so that form isn't a level layer.", "r²SCAN+rVV10": 1.08, "RPBE": 1.03}, {"member": "bare cubic TaN(100), distorted", "note": "Its flat form's atoms differ in height by 1.0 Å, so that form isn't a level layer. Its own record lists doubts.", "PBEsol": 1.17, "r²SCAN+rVV10": 1.17, "RPBE": 1.05}, {"member": "bare hexagonal La₂O₃(0001)", "note": "Its own record lists doubts.", "r²SCAN+rVV10": 1.72, "PBEsol": 1.81, "rev-vdW-DF2": 1.71}, {"member": "bare monoclinic HfO₂(-111)", "note": "Its flat form's atoms differ in height by 1.1 Å, so that form isn't a level layer. Its own record lists doubts.", "r²SCAN+rVV10": 1.6, "PBEsol": 1.85, "rev-vdW-DF2": 1.73}, {"member": "bare monoclinic WO₃(001)", "note": "Its flat form's atoms differ in height by 1.5 Å, so that form isn't a level layer. Its own record lists doubts.", "r²SCAN+rVV10": 1.32, "PBEsol": 1.46, "rev-vdW-DF2": 1.41}, {"member": "bare monoclinic ZrO₂(-111)", "note": "Its flat form's atoms differ in height by 1.0 Å, so that form isn't a level layer. Its own record lists doubts.", "r²SCAN+rVV10": 1.59, "PBEsol": 1.82, "rev-vdW-DF2": 1.72}, {"member": "bare rutile TiO₂(110)", "note": "Its own record lists doubts.", "r²SCAN+rVV10": 1.54, "PBEsol": 1.73, "rev-vdW-DF2": 1.61}, {"member": "bare wurtzite ZnO(10-10)", "note": "Its flat form's atoms differ in height by 1.1 Å, so that form isn't a level layer. A reacted structure lies 0.3 eV lower in r²SCAN+rVV10. In PBEsol and rev-vdW-DF2 its lone adatom is another, from a wider search. Its own record lists doubts.", "r²SCAN+rVV10": 1.54, "PBEsol": 1.79, "rev-vdW-DF2": 1.61}, {"member": "bare α-MoO₃(010)", "note": "Its flat form's atoms differ in height by 2.4 Å, so that form isn't a level layer. Its own record lists doubts.", "r²SCAN+rVV10": 1.1, "PBEsol": 1.26, "rev-vdW-DF2": 1.24}, {"member": "bare β-Mo₂N(001)", "note": "Its flat form's atoms differ in height by 1.7 Å, so that form isn't a level layer. Its own record lists doubts.", "PBEsol": 0.86, "r²SCAN+rVV10": 0.84, "RPBE": 0.84}, {"member": "bare β-Si₃N₄(0001)", "note": "Its heaped form reaches 1.3 Å deeper than the flat one, into the surface or a hollow of it, and so isn't a mound on top. Its own record lists doubts.", "r²SCAN+rVV10": 0.44, "PBEsol": 0.74, "rev-vdW-DF2": 0.64}, {"member": "bare θ-TaN(0001), ending in Ta", "note": "Its own record lists doubts.", "PBEsol": 0.05, "r²SCAN+rVV10": 0.01, "RPBE": -0.08}, {"member": "graphene", "r²SCAN+rVV10": 2.28, "PBEsol": 2.35, "rev-vdW-DF2": 2.21}, {"member": "hydroxylated monoclinic HfO₂(-111), with 2.3 terminal OH and 2.3 bridging OH per nm²", "note": "A reacted structure lies 0.8 eV lower in r²SCAN+rVV10. Its own record lists doubts.", "r²SCAN+rVV10": 1.8, "PBEsol": 2.02, "rev-vdW-DF2": 1.86}, {"member": "monolayer 1T-HfS₂", "note": "Its flat form's atoms differ in height by 1.9 Å, so that form isn't a level layer. A reacted structure lies 0.6 eV lower in r²SCAN+rVV10. Its own record lists doubts.", "r²SCAN+rVV10": 1.54, "PBEsol": 1.21, "rev-vdW-DF2": 1.34}, {"member": "monolayer 1T-PtSe₂", "note": "Its flat form's atoms differ in height by 1.6 Å, so that form isn't a level layer. A reacted structure lies 6.5 eV lower in r²SCAN+rVV10. Its own record lists doubts.", "r²SCAN+rVV10": 1.87, "PBEsol": 1.93, "rev-vdW-DF2": 1.87}, {"member": "monolayer MoSe₂", "note": "Its flat form's atoms differ in height by 1.4 Å, so that form isn't a level layer. Its own record lists doubts.", "r²SCAN+rVV10": 2.04, "PBEsol": 2.08, "rev-vdW-DF2": 2.0}, {"member": "monolayer MoTe₂", "note": "Its flat form's atoms differ in height by 1.5 Å, so that form isn't a level layer. Its heaped form reaches 2.0 Å deeper than the flat one, into the surface or a hollow of it, and so isn't a mound on top. A reacted structure lies 6.3 eV lower in r²SCAN+rVV10. Its own record lists doubts.", "r²SCAN+rVV10": 1.96, "PBEsol": 1.92, "rev-vdW-DF2": 1.86}, {"member": "monolayer WSe₂", "note": "A reacted structure lies 1.7 eV lower in r²SCAN+rVV10. Its own record lists doubts.", "r²SCAN+rVV10": 2.14, "PBEsol": 2.15, "rev-vdW-DF2": 2.05}, {"member": "monolayer WS₂", "note": "A reacted structure lies 0.3 eV lower in r²SCAN+rVV10. Its own record lists doubts.", "r²SCAN+rVV10": 1.97, "PBEsol": 1.94, "rev-vdW-DF2": 1.89}, {"member": "monolayer h-BN", "note": "Its own record lists doubts.", "r²SCAN+rVV10": 2.29, "PBEsol": 2.37, "rev-vdW-DF2": 2.23}, {"member": "α-cristobalite SiO₂(101) with 2.4 OSiMe₃ and 2.4 OH per nm²", "note": "Its flat form's atoms differ in height by 1.1 Å, so that form isn't a level layer. A reacted structure lies 2.0 eV lower in r²SCAN+rVV10. Its own record lists doubts.", "r²SCAN+rVV10": 2.27, "PBEsol": 2.41, "rev-vdW-DF2": 2.24}, {"member": "α-cristobalite SiO₂(101) with 4.9 Cl per nm²", "note": "A reacted structure lies 3.3 eV lower in r²SCAN+rVV10. Its own record lists doubts.", "r²SCAN+rVV10": 2.34, "PBEsol": 2.43, "rev-vdW-DF2": 2.27}, {"member": "α-cristobalite SiO₂(101) with 4.9 F per nm²", "note": "Its own record lists doubts.", "r²SCAN+rVV10": 2.32, "PBEsol": 2.44, "rev-vdW-DF2": 2.3}, {"member": "α-cristobalite SiO₂(101) with 4.9 NH₂ per nm²", "note": "Its flat form's atoms differ in height by 1.0 Å, so that form isn't a level layer. Its own record lists doubts.", "r²SCAN+rVV10": 2.13, "PBEsol": 2.25, "rev-vdW-DF2": 2.09}, {"member": "α-cristobalite SiO₂(101) with 4.9 Si–CH₃ per nm²", "note": "A reacted structure lies 0.8 eV lower in r²SCAN+rVV10. Its own record lists doubts.", "r²SCAN+rVV10": 2.35, "PBEsol": 2.44, "rev-vdW-DF2": 2.29}, {"member": "α-cristobalite SiO₂(101) with 4.9 Si–H per nm²", "note": "A reacted structure lies 1.1 eV lower in r²SCAN+rVV10. Its own record lists doubts.", "r²SCAN+rVV10": 2.24}, {"member": "α-cristobalite SiO₂(101) with 4.9 single silanols per nm²", "note": "Its flat form's atoms differ in height by 1.1 Å, so that form isn't a level layer. A reacted structure lies 0.5 eV lower in r²SCAN+rVV10. Its own record lists doubts.", "r²SCAN+rVV10": 2.23, "PBEsol": 2.33, "rev-vdW-DF2": 2.17}, {"member": "β-Si₃N₄(10-10) with 4.5 NH₂ and 4.5 NH per nm²", "note": "Its flat form's atoms differ in height by 1.2 Å, so that form isn't a level layer. Its own record lists doubts.", "r²SCAN+rVV10": 1.98, "PBEsol": 2.08, "rev-vdW-DF2": 1.92}, {"member": "θ-TaN(0001), with a full layer of NH in the places of the next N", "note": "A reacted structure lies 1.6 eV lower in PBEsol. Its own record lists doubts.", "PBEsol": 2.0, "r²SCAN+rVV10": 2.02, "RPBE": 1.92}], "agreement": {"margin": 0.04, "PBEsol against r²SCAN+rVV10": {"on_each_member's_sign": {"agree": 35, "disagree": 0, "too_close_to_tell": 2}, "on_each_pair's_order": {"agree": 605, "disagree": 16, "too_close_to_tell": 45}, "mean_difference": 0.0762, "mean_absolute_difference_as_percent_of_the_mean_size": 10.1, "mean_absolute_difference_in_changes_between_members_as_percent_of_their_mean_size": 23.6}, "RPBE against r²SCAN+rVV10": {"on_each_member's_sign": {"agree": 27, "disagree": 1, "too_close_to_tell": 2}, "on_each_pair's_order": {"agree": 385, "disagree": 14, "too_close_to_tell": 36}, "mean_difference": -0.0537, "mean_absolute_difference_as_percent_of_the_mean_size": 12.7, "mean_absolute_difference_in_changes_between_members_as_percent_of_their_mean_size": 23.7}, "rev-vdW-DF2 against r²SCAN+rVV10": {"on_each_member's_sign": {"agree": 28, "disagree": 0, "too_close_to_tell": 1}, "on_each_pair's_order": {"agree": 368, "disagree": 2, "too_close_to_tell": 36}, "mean_difference": -0.0152, "mean_absolute_difference_as_percent_of_the_mean_size": 4.9, "mean_absolute_difference_in_changes_between_members_as_percent_of_their_mean_size": 19.2}}}]}